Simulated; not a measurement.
{"property": "how strain changes a point defect's energies", "host": "wurtzite GaN", "formula": "GaN", "defect": "Ca on a site of Ga paired with a vacancy of N", "symbol": "Ca_Ga–v_N", "method": "Plane-wave PAW DFT, in a supercell of 300 sites with one k-point at Γ, Gaussian smearing of 0.01 eV and no symmetry, at 0 K and without vibrations, dispersion or spin–orbit coupling. Each charge starts from its own lowest site, structure and spin, which a search of many sites, rebonded shapes and random moves had found in r²SCAN and HSE06, without strain and with an older build. HSE06 relaxed the atoms to 0.005 eV/Å without strain, and to 0.01 at each strain of the series. DD-r²SCAN and r²SCAN each moved the atoms again, without strain. Each method has its own lattice and elastic constants, and its cutoff's middle is 510 eV in HSE06, 570 eV in DD-r²SCAN and 570 eV in r²SCAN. DD-r²SCAN is a dielectric-dependent global hybrid on r²SCAN, whose 18.4% of exact exchange is the inverse of r²SCAN's optical permittivity. G₀W₀ gives only the slope of the host's gap, on r²SCAN's orbitals and lattice and among 6×6×2 k-points, and warned that its gap or screening isn't converged. Each relaxed cell was searched for lower electronic states, with an open shell's net spin held. A strained one starts from the unstrained structure and magnetic order, so another form may come lower under strain. Dipoles come from the stress less the perfect supercell's, averaged over the defect's own symmetry. Charged formation energies have Kumagai and Oba's correction, with r²SCAN's static permittivity and its slope in the strain. Their dipoles take the band edge's own slope, in place of the program's estimated offset.", "known_error": "Against measurements, and as a share of their mean size, HSE06 missed the volumes of 12 dopants in Si, Ge, GaAs and diamond by 20% on average, the pressure shifts of 16 levels in Si, Ge, GaAs and InP by 19%, and the traceless dipoles of 6 defects in Si and diamond by 26%, with every clear sign right. Most of those levels' shifts are largely the band's own. No other host was checked, and so no oxide or nitride.", "definitions": "Strain and stress are positive in tension. The conventional cell's a lies along x and its b in the plane of x and y, and tensors are listed as xx, yy, zz, yz, xz and xy. The elastic dipole is minus the formation energy's slope in the strain, with the atoms' chemical potentials fixed. The relaxation volume is that energy's slope in the pressure, where 1 Å³ is 6.24 meV/GPa. It's the crystal's change of volume at a fixed number of sites. An atom's listed neighbours are only its nearest, and may leave out bonds that are over about a tenth longer. So these volumes and the series leave out the new site that a vacancy's atom may take elsewhere, which its formation volume and enthalpy would include. A charged defect's values depend on where its electrons go, and have the Fermi level tied to the valence band's top unless they name the conduction band. Where a strain splits either edge, dipoles and slopes take its mean, while the series takes the highest valence state and the lowest conduction one. Under biaxial strain the crystal is a film on the named plane with a free face, and under uniaxial stress a bar along the named direction with free sides, both by linear elasticity. Slopes are for the printed orientation under each equivalent plane or direction. The series takes at each sign the one that lowers the energy most, as if the defect could turn. Each charge is oriented and turned by itself, so the difference of two charges' printed slopes needn't be a level's. The values hold only for the printed form and its copies under the host's symmetry. Any form on an unlike site or along an unlike bond (basal instead of along c, or the reverse) wasn't strained, though it can lie close in energy and have slopes of the other sign.", "notes": [], "host_crystal": {"space_group": "P6_3mc", "a_b_c_Å": {"HSE06": [3.185, 3.185, 5.178], "DD-r²SCAN": [3.171, 3.171, 5.157], "r²SCAN": [3.184, 3.184, 5.184]}, "volume_per_atom_Å3": {"HSE06": 11.37, "DD-r²SCAN": 11.23, "r²SCAN": 11.38}, "bulk_modulus_GPa": {"HSE06": 199, "DD-r²SCAN": 209, "r²SCAN": 196}, "elastic_constants_in_HSE06_GPa": {"C11": 368, "C12": 134, "C13": 96, "C33": 402, "C44": 101, "C66": 117}, "band_gap_eV": {"HSE06": 3.22, "DD-r²SCAN": 3.81, "r²SCAN": 2.37}, "gap_under_pressure_meV_per_GPa": {"HSE06": 38.6, "DD-r²SCAN": 37.6, "r²SCAN": 35.7, "G₀W₀": 46.2}, "dipole_to_add_per_unit_charge_for_the_conduction_band_in_HSE06_eV": [5.9, 5.9, 11.2, 0.0, 0.0, 0.0]}, "states": [{"charge": 2, "net_spin_μB": 0, "structure_in_HSE06": {"point_group_within_0.1_Å": "m", "in_words": "One Ca has 3 N at 2.21 to 2.25 Å and 2 Ga at 3.18 Å, and lies 0.34 Å from a site of Ga, which in the perfect crystal has 4 neighbours at a mean 1.95 Å. A site of N, which in the perfect crystal has 4 neighbours at a mean 1.95 Å, is empty, with 1 Ca at 1.62 Å and 3 Ga at 2.43 to 2.55 Å from its middle. The host's other largest moves are Ga by 0.60 Å, Ga by 0.48 Å and Ga by 0.48 Å.", "nearest_atoms_Å": ["Ca -0.67 0.39 0.23", "N -0.91 2.52 -0.28", "N -2.64 -0.48 -0.28", "N -0.90 0.52 2.47", "Ga 0.68 -2.68 0.57", "Ga 2.66 0.75 0.57", "Ga 0.68 -0.39 -2.78", "Ga -0.93 2.45 -2.18", "Ga -2.58 -0.42 -2.18"]}, "Bader_charges_and_volumes_in_HSE06": "Ca +1.47 e and 13.6 Å³; the perfect host's Ga +1.69 e and 9.1 Å³; the perfect host's N -1.69 e and 13.7 Å³", "elastic_dipole_eV": {"HSE06": [21.3, 21.9, 12.0, -0.3, 0.5, 0.5], "DD-r²SCAN": [21.9, 22.3, 12.0, -0.3, 0.5, 0.3], "r²SCAN": [21.1, 21.5, 11.7, -0.3, 0.4, 0.3]}, "relaxation_volume_Å3": {"HSE06": 14.8, "DD-r²SCAN": 14.4, "r²SCAN": 14.8}, "relaxation_volume_with_the_Fermi_level_at_the_conduction_band_Å3": {"HSE06": 27.2, "DD-r²SCAN": 26.4, "r²SCAN": 26.2}, "slopes_of_the_formation_energy": {"meV_per_%_of_biaxial_strain": {"(0 0 1)": {"HSE06": -374, "DD-r²SCAN": -384, "r²SCAN": -370}}, "meV_per_%_of_strain_under_uniaxial_stress": {"[1 0 0], [0 1 0]": {"HSE06": -123, "DD-r²SCAN": -127, "r²SCAN": -122}, "[1 1 0]": {"HSE06": -134, "DD-r²SCAN": -134, "r²SCAN": -130}}}}, {"charge": 1, "net_spin_μB": 1, "structure_in_HSE06": {"point_group_within_0.04_Å": "m", "in_words": "One Ca has 3 N at 2.21 to 2.25 Å and 2 Ga at 3.18 Å, and lies 0.26 Å from a site of Ga, which in the perfect crystal has 4 neighbours at a mean 1.95 Å. A site of N, which in the perfect crystal has 4 neighbours at a mean 1.95 Å, is empty, with 1 Ca at 1.69 Å and 3 Ga at 2.17 to 2.29 Å from its middle. The host's other largest moves are Ga by 0.34 Å. The largest moments, in μB, are 0.17 on Ga, 0.17 on Ga, 0.14 on Ca and 0.11 on Ga.", "nearest_atoms_Å": ["Ca -0.70 0.41 0.25", "Ga 0.74 -2.46 0.46", "Ga 2.50 0.59 0.46", "N -0.89 2.54 -0.30", "N -2.64 -0.50 -0.30", "N -0.88 0.51 2.49", "Ga 0.73 -0.42 -2.54", "Ga -0.90 2.43 -2.20", "Ga -2.55 -0.44 -2.20"]}, "Bader_charges_and_volumes_in_HSE06": "Ca +1.43 e and 12.7 Å³", "elastic_dipole_eV": {"HSE06": [16.2, 15.4, 10.2, 0.2, -0.3, -0.7], "DD-r²SCAN": [16.8, 15.7, 10.3, 0.3, -0.5, -0.9], "r²SCAN": [15.9, 15.0, 9.7, 0.3, -0.5, -0.8]}, "relaxation_volume_Å3": {"HSE06": 11.2, "DD-r²SCAN": 10.9, "r²SCAN": 11.0}, "relaxation_volume_with_the_Fermi_level_at_the_conduction_band_Å3": {"HSE06": 17.4, "DD-r²SCAN": 17.0, "r²SCAN": 16.7}, "slopes_of_the_formation_energy": {"meV_per_%_of_biaxial_strain": {"(0 0 1)": {"HSE06": -268, "DD-r²SCAN": -275, "r²SCAN": -263}}, "meV_per_%_of_strain_under_uniaxial_stress": {"[1 0 0], [0 1 0]": {"HSE06": -96, "DD-r²SCAN": -100, "r²SCAN": -95}, "[1 1 0]": {"HSE06": -80, "DD-r²SCAN": -79, "r²SCAN": -76}}}}, {"charge": 0, "net_spin_μB": 0, "structure_in_HSE06": {"point_group_within_0.1_Å": "m", "in_words": "One Ca has 3 N at 2.21 to 2.24 Å and 5 Ga at 3.09 to 3.17 Å, and lies 0.18 Å from a site of Ga, which in the perfect crystal has 4 neighbours at a mean 1.95 Å. A site of N, which in the perfect crystal has 4 neighbours at a mean 1.95 Å, is empty, with 1 Ca at 1.78 Å and 3 Ga at 1.95 to 2.00 Å from its middle.", "nearest_atoms_Å": ["Ca 0.00 0.85 0.27", "Ga 1.57 -1.83 0.35", "Ga -1.57 -1.83 0.35", "Ga 0.00 -0.93 -2.26", "N 1.77 2.02 -0.32", "N -1.77 2.02 -0.32", "N 0.00 0.99 2.50", "Ga 1.64 1.94 -2.21", "Ga -1.64 1.94 -2.21"]}, "Bader_charges_and_volumes_in_HSE06": "Ca +1.43 e and 12.1 Å³", "elastic_dipole_eV": {"HSE06": [7.5, 12.2, 5.9, 1.9, 0.0, 0.0], "DD-r²SCAN": [7.5, 12.7, 5.9, 2.1, 0.0, 0.0], "r²SCAN": [7.0, 11.9, 5.6, 2.0, 0.0, 0.0]}, "relaxation_volume_Å3": {"HSE06": 6.9, "DD-r²SCAN": 6.7, "r²SCAN": 6.7}, "slopes_of_the_formation_energy": {"meV_per_%_of_biaxial_strain": {"(0 0 1)": {"HSE06": -168, "DD-r²SCAN": -173, "r²SCAN": -163}}, "meV_per_%_of_strain_under_uniaxial_stress": {"[1 0 0]": {"HSE06": -26, "DD-r²SCAN": -24, "r²SCAN": -22}, "[1 1 0], [0 1 0]": {"HSE06": -73, "DD-r²SCAN": -76, "r²SCAN": -71}}}}], "levels": [{"transition": "(+2/+1)", "above_the_valence_band_eV": {"HSE06": 0.83, "DD-r²SCAN": 0.97, "r²SCAN": 0.24}, "growth_of_its_distance_from_the_valence_band_meV_per_GPa": {"HSE06": -22, "DD-r²SCAN": -21, "r²SCAN": -23}, "growth_of_its_distance_from_the_conduction_band_meV_per_GPa": {"HSE06": 61, "DD-r²SCAN": 59, "r²SCAN": 59}}, {"transition": "(+1/0)", "above_the_valence_band_eV": {"HSE06": 0.88, "DD-r²SCAN": 1.09, "r²SCAN": 0.34}, "growth_of_its_distance_from_the_valence_band_meV_per_GPa": {"HSE06": -27, "DD-r²SCAN": -27, "r²SCAN": -27}, "growth_of_its_distance_from_the_conduction_band_meV_per_GPa": {"HSE06": 66, "DD-r²SCAN": 64, "r²SCAN": 63}}], "agreement_of_the_methods": "Each of the defect's volumes and slopes has 3 methods. Of the 18 that aren't close to zero, they agree on every sign, and their range is a median 4% of the largest size. They agree on the order of the charges' volumes.", "series_in_HSE06": {"hydrostatic_pressure": {"volume_change_%": [-1.5, 0.0, 1.5], "pressure_GPa": [3.09, 0.0, -2.88], "band_gap_eV": [3.341, 3.225, 3.11], "charge_+2": {"change_in_formation_energy_meV": [270, 0, -276], "the_same_at_the_conduction_band_meV": [502, 0, -506], "mean_distance_from_Ca_to_its_3_nearest_N_Å": [2.213, 2.222, 2.23], "mean_distance_from_an_empty_site_of_N_to_its_neighbours_Å": [2.233, 2.257, 2.281]}, "charge_+1": {"change_in_formation_energy_meV": [204, 0, -212], "the_same_at_the_conduction_band_meV": [320, 0, -327], "mean_distance_from_Ca_to_its_3_nearest_N_Å": [2.212, 2.223, 2.233], "mean_distance_from_an_empty_site_of_N_to_its_neighbours_Å": [2.059, 2.084, 2.109]}, "charge_0": {"change_in_formation_energy_meV": [122, 0, -133], "mean_distance_from_Ca_to_its_3_nearest_N_Å": [2.207, 2.219, 2.23], "mean_distance_from_an_empty_site_of_N_to_its_neighbours_Å": [1.897, 1.919, 1.941]}, "(+2/+1)_above_the_valence_band_eV": [0.764, 0.829, 0.893], "(+1/0)_above_the_valence_band_eV": [0.797, 0.879, 0.958]}, "biaxial_strain_on_(0 0 1)": {"strain_%": [-2.0, -1.0, 0.0, 1.0, 2.0], "stress_GPa": [-9.77, -4.71, 0.0, 4.37, 8.4], "volume_change_per_unit_strain": 1.52, "band_gap_eV": [3.321, 3.282, 3.225, 3.094, 2.944], "rise_of_the_valence_top_beyond_its_mean_slope_meV": [15, 4, 0, 62, 137], "charge_+2": {"change_in_formation_energy_meV": [704, 363, 0, -266, -538], "the_same_at_the_conduction_band_meV": [896, 477, 0, -528, -1099], "mean_distance_from_Ca_to_its_3_nearest_N_Å": [2.201, 2.211, 2.222, 2.232, 2.243], "mean_distance_from_an_empty_site_of_N_to_its_neighbours_Å": [2.205, 2.23, 2.257, 2.286, 2.315]}, "charge_+1": {"change_in_formation_energy_meV": [497, 258, 0, -217, -444], "the_same_at_the_conduction_band_meV": [593, 315, 0, -348, -725], "mean_distance_from_Ca_to_its_3_nearest_N_Å": [2.198, 2.21, 2.223, 2.235, 2.247], "mean_distance_from_an_empty_site_of_N_to_its_neighbours_Å": [2.04, 2.061, 2.084, 2.108, 2.132]}, "charge_0": {"change_in_formation_energy_meV": [290, 157, 0, -179, -378], "mean_distance_from_Ca_to_its_3_nearest_N_Å": [2.193, 2.205, 2.219, 2.232, 2.244], "mean_distance_from_an_empty_site_of_N_to_its_neighbours_Å": [1.882, 1.9, 1.919, 1.939, 1.96]}, "(+2/+1)_above_the_valence_band_eV": [0.622, 0.724, 0.829, 0.878, 0.923], "(+1/0)_above_the_valence_band_eV": [0.671, 0.777, 0.879, 0.917, 0.944]}, "uniaxial_stress_along_[1 0 0]_unless_another_is_named": {"strain_%": [-1.0, 0.0, 1.0], "stress_GPa": [-3.15, 0.0, 3.02], "volume_change_per_unit_strain": 0.52, "band_gap_eV": [3.206, 3.225, 3.166], "rise_of_the_valence_top_beyond_its_mean_slope_meV": [39, 0, 36], "charge_+2": {"direction": ["[1 0 0]", null, "[1 1 0]"], "change_in_formation_energy_meV": [194, 0, -73], "the_same_at_the_conduction_band_meV": [156, 0, -191], "mean_distance_from_Ca_to_its_3_nearest_N_Å": [2.218, 2.222, 2.225], "mean_distance_from_an_empty_site_of_N_to_its_neighbours_Å": [2.25, 2.257, 2.27]}, "charge_+1": {"direction": ["[1 1 0]", null, "[1 0 0]"], "change_in_formation_energy_meV": [109, 0, -65], "the_same_at_the_conduction_band_meV": [90, 0, -124], "mean_distance_from_Ca_to_its_3_nearest_N_Å": [2.219, 2.223, 2.227], "mean_distance_from_an_empty_site_of_N_to_its_neighbours_Å": [2.072, 2.084, 2.09]}, "charge_0": {"direction": ["[1 0 0]", null, "[1 1 0]"], "change_in_formation_energy_meV": [18, 0, -76], "mean_distance_from_Ca_to_its_3_nearest_N_Å": [2.215, 2.219, 2.223], "mean_distance_from_an_empty_site_of_N_to_its_neighbours_Å": [1.909, 1.919, 1.924]}, "(+2/+1)_above_the_valence_band_eV": [0.745, 0.829, 0.838], "(+1/0)_above_the_valence_band_eV": [0.787, 0.879, 0.868]}}, "run_times": ["HSE06 relaxation and search for lower states of the perfect supercell, in the DFT code (300 atoms): 44 s on one H100.", "HSE06 relaxation and search for lower states, in the DFT code, 3 runs (299 atoms): 50 to 51 s each on one H100.", "HSE06 relaxations and searches for lower states under strain of the perfect supercell, in the DFT code, 4 runs (300 atoms): 83 to 145 s each on one H200.", "HSE06 relaxations and searches for lower states under strain, in the DFT code, 3 runs (299 atoms): 274 to 336 s each on one H100.", "DD-r²SCAN relaxation and search for lower states of the perfect supercell, in the DFT code (300 atoms): 58 s on one H200.", "DD-r²SCAN relaxation and search for lower states, in the DFT code, 3 runs (299 atoms): 65 to 70 s each on one H100.", "r²SCAN relaxation and search for lower states of the perfect supercell, in the DFT code (300 atoms): 103 s on 32 vCPUs (AMD EPYC).", "r²SCAN relaxation and search for lower states, in the DFT code, 3 runs (299 atoms): 155 to 326 s each on 32 vCPUs (AMD EPYC 9755)."]}